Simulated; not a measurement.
{"material": "Pbcn FeAl₃Si₂(100) on P-3m1 TiS₂(0001)", "family": "metals on semiconductors and insulators", "design": {"substrate": "TiS2", "film": "FeAl3Si2", "fit": 1}, "method": "One abrupt interface between two stoichiometric slabs in vacuum, at 0 K, with the film strained to the substrate. Indices are on the axes of each space group's standard setting. Each crystal was relaxed beforehand in r²SCAN+rVV10 in VASP. The learned potential PET-MAD ranked its faces and endings, and with D3 chose the arrangement, and but for magnetic metals and some other magnets set the film's thinning and inner displacements and each slab's far face, which DFT holds as they are. r²SCAN+rVV10 in our DFT code (PAW, 480 eV, dipole correction) relaxed up to 6 Å on each side of the interface, and the same atoms of each slab alone, for up to three pairs of endings. The values are those of the pair with the highest work of separation less the cost of its two cuts, which is the potential's less what the bare slabs gain in DFT. Band edges are those of the unstrained bulk crystals in HSE06, plus any spin–orbit shift from r²SCAN in VASP, lined up by the atoms' potentials in each slab's middle, and followed to the interface along any field there.", "check_against_measurements": {"summary": "The barriers were compared with published measurements on 249 pairs, whatever face was measured and with a pair's two barriers related by its measured gap, and were 0.45 eV off for electrons and 0.53 for holes (root mean square), with the largest misses on wide gaps. Their differences between two substrates under one metal beat predicting none, though for electrons only narrowly without the gaps of over 5 eV, but those between two metals on one substrate didn't: they were 0.44 eV off against 0.38, though 70% of those measured at 0.2 eV or more had the right sign. The works were compared with those of 62 pairs, mostly from liquid drops on ceramics or glass and then raised by 28% (the median by which the solid metals' calculated surface energies exceed their liquids' measured surface tensions), and were 0.76 J/m² too high on average, most of all on nitrides, SiC and diamond, and their differences were worse than predicting none (1.04 against 0.54 J/m²). The dipole is unchecked. Where two metals' barriers were calculated to differ by 0.65 eV or more, the measured difference was typically a third of that, so a ranking of metals is the calculation's, and may not hold in real contacts. The 25 electron barriers that were calculated at 0.6 eV or less, with 1.5 eV or more for holes, were 0.5 eV too low on average. About a fifth of the library was added after this comparison: most of its magnets, ordered alloys and semimetals, every crystal of over 24 atoms, and those with Pr, Nd or a noble gas. Eleven electron barriers with those metals, seven of them Cr's, were then 0.77 eV off, or 0.43 without Cr on BN, which was 2.2 eV too low. Three more were stopped unfinished.", "properties": {"electron barrier": {"bar": "missed, with an error in a change of substrate of 0.63 eV, against a bar of 0.40 and 1.31 for predicting no change", "least_change_taken_as_resolved": "0.65 eV"}, "hole barrier": {"bar": "missed, with an error in a change of substrate of 0.80 eV, against a bar of 0.40 and 1.71 for predicting no change", "least_change_taken_as_resolved": "0.8 eV"}}, "failed": {"a barrier's change between two metals on one substrate": "an error of 0.44 eV, against a bar of 0.40 and 0.38 for predicting no change", "work of separation": "an error in a change of 1.04 J/m², against a bar of 0.45 and 0.54 for predicting no change"}}, "known_limit": "Against measurements of liquid metals on crystals with a gap, this method's works of separation did worse than predicting no change. They are those of ideal, clean faces, and can be many times the measured ones, above all on diamond, SiC and nitrides.", "warnings": ["Nothing tests how far the two crystals would react in time, or whether this interface could be grown. Other faces, endings or oxygen contents can give very different values."], "caution": "Some of these results are doubtful; see the notes after them.", "substrate": {"formula": "TiS2", "space_group": "P-3m1", "lattice_lengths_A": [3.412, 3.412, 5.724], "face": "(0001)", "cells_in_the_ending": 1, "outer_planes_before_relaxing": "S, Ti at 1.4 Å, S at 2.8 Å", "on_the_relaxed_bare_face": "each element's outermost atom lies at a depth of 0.0 Å for S and 1.4 Å for Ti", "hse06_gap_eV": 0.61, "r2scan_rvv10_gap_without_spin_orbit_coupling_eV": 0.12, "spin_orbit_coupling_included": false, "bare_ionisation_energy_eV": 6.28, "bare_electron_affinity_eV": 5.67}, "film": {"formula": "FeAl3Si2", "space_group": "Pbcn", "lattice_lengths_A": [6.012, 6.014, 9.382], "face": "(100)", "cells_in_the_ending": 1, "outer_planes_before_relaxing": "Al₂Si₂, Fe₂Al₂ at 1.0 Å, Al₂Si₂ at 1.9 Å", "on_the_relaxed_bare_face": "each element's outermost atom lies at a depth of 0.0 Å for Si, 0.2 Å for Al and 1.2 Å for Fe", "note": "The lattice lengths are the unstrained crystal's, and the bare levels the strained film's.", "bare_work_function_eV": 4.67}, "fit": "2 cells of FeAl₃Si₂(100) on 11 of TiS₂(0001), with [001] along [5-4-10], in 110.9 Å² and 228 atoms; the film is strained by +3.2% and −4.8% in the plane and +0.7% along its normal", "values": {"electron_barrier_eV": 0.23, "hole_barrier_eV": 0.39, "work_of_separation_J_per_m2": 0.94, "shortest_distance_across_A": 2.27, "interface_dipole_eV": -1.22}, "standard_errors": {"electron_barrier_eV": 0.2, "hole_barrier_eV": 0.2, "interface_dipole_eV": 0.2}, "definitions": {"electron_barrier_eV": "The substrate's conduction edge less the Fermi level.", "hole_barrier_eV": "The Fermi level less the substrate's valence edge.", "work_of_separation_J_per_m2": "The energy to part the interface into two relaxed slabs, with the film still strained.", "shortest_distance_across_A": "The shortest distance between an atom of the substrate and one of the film.", "interface_dipole_eV": "How far joining raises the film's levels against the substrate's, from where a common vacuum level puts them.", "standard_errors": "Rough allowances for tied endings, a field in a slab, charge in r²SCAN's bands or a semimetal's gap on the k-mesh. They aren't statistical, and leave out the method's own error."}, "search": ["the learned potential PET-MAD, with D3's dispersion, relaxed 32 placings, and has a work of separation of 1.32 J/m² for this one", "TiS₂ ends, before relaxing and in one cell of its face, in S, Ti at 1.4 Å, S at 2.8 Å", "FeAl₃Si₂ ends, before relaxing and in one cell of its face, in Al₂Si₂, Fe₂Al₂ at 1.0 Å, Al₂Si₂ at 1.9 Å"], "other_endings": [], "bonding": "shortest distance across 2.27 Å (Si–S, the film's atom first); contacts within 1.17 times their covalent radii and 0.7 Å of both atoms' shortest: Si–S 3.6 per nm² at 2.27–2.40 Å, Al–S 6.3 per nm² at 2.32–2.56 Å", "structure": {"cell_A": [[-1.706, 8.865, 0.0], [-11.943, -2.955, 0.0], [0.0, 0.0, 46.08]], "symbols": "S Ti S S Ti S S Ti S S Ti S S Ti S S Ti S S Ti S S Ti S S Ti S S Ti S S Ti S S Ti S S Ti S S Ti S S Ti S S Ti S S Ti S S Ti S S Ti S S Ti S S Ti S S Ti S S Ti S S Ti S S Ti S S Ti S S Ti S S Ti S S Ti S S Ti S S Ti S S Ti S S Ti S S Ti S S Ti S S Ti S S Ti S S Ti S S Ti S S Ti S S Ti S S Ti S S Ti S S Ti S Si Si Al Al Fe Fe Al Al Al Al Si Si Si Si Al Al Fe Fe Al Al Al Al Si Si Si Si Al Al Fe Fe Al Al Al Al Si Si Si Si Al Al Fe Fe Al Al Al Al Si Si Si Si Al Al Fe Fe Al Al Al Al Si Si Si Si Al Al Fe Fe Al Al Al Al Si Si Si Si Al Al Fe Fe Al Al Al Al Si Si Si Si Al Al Fe Fe Al Al Al Al Si Si", "substrate_atoms": 132, "positions_from_the_learned_potential_A": [[-8.53, 0.98, 6.61], [-10.24, -0.01, 8.02], [-10.24, 1.97, 9.43], [-8.53, 0.98, 12.34], [-10.24, -0.0, 13.74], [-10.24, 1.97, 15.15], [-8.53, 0.98, 18.06], [-10.24, -0.0, 19.47], [-10.24, 1.97, 20.88], [-8.49, 0.95, 23.84], [-10.24, -0.1, 25.11], [-10.15, 1.89, 26.78], [-10.24, 3.93, 6.61], [-11.95, 2.94, 8.02], [-11.94, 4.92, 9.43], [-10.24, 3.94, 12.34], [-11.94, 2.96, 13.74], [-11.94, 4.93, 15.15], [-10.24, 3.94, 18.06], [-11.94, 2.96, 19.47], [-11.94, 4.93, 20.88], [-10.21, 3.87, 23.79], [-12.11, 3.04, 25.01], [-11.96, 4.98, 26.49], [-5.12, 0.98, 6.61], [-6.83, -0.01, 8.02], [-6.83, 1.97, 9.43], [-5.12, 0.98, 12.34], [-6.82, 0.0, 13.74], [-6.82, 1.97, 15.15], [-5.12, 0.98, 18.06], [-6.82, 0.0, 19.47], [-6.82, 1.97, 20.88], [-5.13, 0.96, 23.85], [-6.81, 0.04, 25.27], [-6.8, 2.02, 26.81], [-6.83, 3.93, 6.61], [-8.54, 2.94, 8.02], [-8.53, 4.92, 9.43], [-6.82, 3.94, 12.34], [-8.53, 2.96, 13.74], [-8.53, 4.93, 15.15], [-6.82, 3.94, 18.06], [-8.53, 2.96, 19.47], [-8.53, 4.93, 20.88], [-6.83, 3.95, 23.77], [-8.44, 2.93, 25.16], [-8.54, 4.89, 26.59], [-8.53, 6.89, 6.61], [-10.24, 5.9, 8.02], [-8.53, -0.99, 9.43], [-8.53, 6.9, 12.34], [-10.24, 5.91, 13.74], [-8.53, -0.98, 15.15], [-8.53, 6.9, 18.06], [-10.24, 5.91, 19.47], [-8.53, -0.98, 20.88], [-8.49, 6.95, 23.8], [-10.15, 5.87, 25.06], [-8.58, -1.09, 26.58], [-1.71, 0.98, 6.61], [-3.42, -0.01, 8.02], [-3.41, 1.97, 9.43], [-1.71, 0.98, 12.34], [-3.41, 0.0, 13.74], [-3.41, 1.97, 15.15], [-1.71, 0.98, 18.06], [-3.41, 0.0, 19.47], [-3.41, 1.97, 20.88], [-1.76, 1.04, 23.72], [-3.37, -0.01, 25.19], [-3.38, 2.1, 26.57], [-3.41, 3.93, 6.61], [-5.12, 2.94, 8.02], [-5.12, 4.92, 9.43], [-3.41, 3.94, 12.34], [-5.12, 2.96, 13.74], [-5.12, 4.93, 15.15], [-3.41, 3.94, 18.06], [-5.12, 2.96, 19.47], [-5.12, 4.93, 20.88], [-3.46, 3.99, 23.75], [-5.13, 2.96, 25.13], [-5.09, 4.89, 26.63], [-5.12, 6.89, 6.61], [-6.83, 5.9, 8.02], [-5.12, -0.99, 9.43], [-5.12, 6.9, 12.34], [-6.82, 5.91, 13.74], [-5.12, -0.98, 15.15], [-5.12, 6.9, 18.06], [-6.82, 5.91, 19.47], [-5.12, -0.98, 20.88], [-5.15, 6.93, 23.78], [-6.81, 5.91, 25.15], [-5.02, -0.99, 26.72], [-10.24, -1.98, 6.61], [-1.71, 8.85, 8.02], [-11.94, -0.99, 9.43], [-10.24, -1.97, 12.34], [0.0, 0.0, 13.74], [-11.94, -0.98, 15.15], [-10.24, -1.97, 18.06], [0.0, 0.0, 19.47], [-11.94, -0.98, 20.88], [-10.23, -1.98, 23.74], [-0.12, 0.04, 25.06], [-11.96, -1.01, 26.57], [-11.94, 0.98, 6.61], [-1.71, 2.94, 8.02], [-1.71, 4.92, 9.43], [-11.94, 0.98, 12.34], [-1.71, 2.96, 13.74], [-1.71, 4.93, 15.15], [-11.94, 0.98, 18.06], [-1.71, 2.96, 19.47], [-1.71, 4.93, 20.88], [-11.9, 1.02, 23.77], [-1.72, 3.04, 25.06], [-1.71, 5.01, 26.56], [-1.71, 6.89, 6.61], [-3.42, 5.9, 8.02], [-3.41, 7.88, 9.43], [-1.71, 6.9, 12.34], [-3.41, 5.91, 13.74], [-3.41, 7.88, 15.15], [-1.71, 6.9, 18.06], [-3.41, 5.91, 19.47], [-3.41, 7.88, 20.88], [-1.77, 6.93, 23.68], [-3.46, 5.96, 25.16], [-3.37, 7.94, 26.68], [-6.11, 2.11, 39.47], [-3.31, 7.39, 39.43], [-5.95, -0.81, 39.2], [-2.4, 4.7, 39.25], [-5.4, 7.47, 38.32], [-4.24, 3.08, 38.34], [-3.84, 0.86, 38.86], [-4.92, 5.26, 38.82], [-1.9, 2.51, 37.81], [-7.28, 5.86, 37.72], [-1.83, -0.17, 37.38], [-6.4, 3.36, 37.4], [-3.45, 4.05, 36.43], [-4.76, -0.95, 36.38], [-4.31, 6.49, 36.35], [-4.83, 1.68, 36.32], [-7.22, 2.27, 35.43], [-2.36, 8.13, 35.4], [-1.85, 5.94, 35.51], [-0.96, 1.52, 35.5], [-5.36, 3.8, 34.63], [-2.97, -0.23, 34.66], [-6.12, 6.33, 34.45], [-3.16, 2.46, 34.44], [-6.14, 1.72, 33.38], [-3.14, 7.06, 33.42], [-5.96, -0.94, 33.26], [-2.35, 4.56, 33.25], [-5.36, 7.4, 32.44], [-4.25, 3.02, 32.41], [-3.91, 0.8, 32.41], [-4.83, 5.21, 32.43], [-1.81, 2.37, 31.58], [-7.28, 5.78, 31.55], [-1.76, -0.24, 31.47], [-6.48, 3.35, 31.41], [-3.38, 4.12, 30.5], [-4.9, -0.76, 30.6], [-4.31, 6.58, 30.19], [-4.91, 1.81, 30.14], [-7.17, 2.41, 29.34], [-2.4, 8.05, 29.52], [-2.07, 5.76, 28.87], [-0.59, 1.56, 28.83], [-5.43, 4.19, 28.84], [-2.86, -0.04, 28.84], [-6.46, 6.68, 28.68], [-2.92, 2.49, 28.72], [-12.08, 0.63, 39.47], [-9.29, 5.91, 39.43], [-11.92, -2.29, 39.2], [-8.37, 3.22, 39.25], [-11.37, 5.99, 38.32], [-10.21, 1.6, 38.34], [-9.81, -0.62, 38.86], [-10.89, 3.78, 38.82], [-7.87, 1.03, 37.81], [-13.25, 4.38, 37.72], [-7.8, -1.64, 37.38], [-12.38, 1.88, 37.4], [-9.42, 2.57, 36.43], [-10.74, -2.42, 36.38], [-10.28, 5.01, 36.35], [-10.8, 0.2, 36.32], [-1.25, 3.75, 35.43], [-8.34, 6.66, 35.4], [-7.83, 4.46, 35.51], [-6.94, 0.04, 35.5], [-11.33, 2.32, 34.63], [-8.94, -1.7, 34.66], [-12.09, 4.85, 34.45], [-9.13, 0.98, 34.44], [-12.11, 0.23, 33.46], [-9.1, 5.57, 33.45], [-11.95, -2.44, 33.2], [-8.34, 3.07, 33.23], [-11.36, 5.92, 32.42], [-10.17, 1.54, 32.39], [-9.91, -0.69, 32.47], [-10.84, 3.72, 32.4], [-7.8, 0.95, 31.47], [-13.3, 4.21, 31.52], [-7.77, -1.68, 31.64], [-12.4, 1.81, 31.51], [-9.34, 2.77, 30.45], [-10.8, -2.44, 30.4], [-10.22, 5.21, 30.22], [-10.86, 0.25, 30.21], [-1.24, 3.69, 29.67], [-8.41, 6.85, 29.73], [-8.05, 4.65, 28.87], [-6.62, 0.15, 28.78], [-11.46, 2.29, 28.75], [-8.83, -1.36, 28.88], [-12.26, 4.68, 28.66], [-9.04, 1.25, 28.67]], "relaxed_positions_A": [[-8.53, 0.98, 6.61], [-10.24, -0.01, 8.02], [-10.24, 1.97, 9.43], [-8.53, 0.98, 12.34], [-10.24, 0.0, 13.74], [-10.24, 1.97, 15.15], [-8.53, 0.98, 18.06], [-10.24, 0.0, 19.47], [-10.24, 1.97, 20.88], [-8.59, 0.93, 23.81], [-10.32, -0.15, 25.1], [-10.14, 1.87, 26.83], [-10.24, 3.93, 6.61], [-11.95, 2.94, 8.02], [-11.94, 4.92, 9.43], [-10.24, 3.94, 12.34], [-11.94, 2.96, 13.74], [-11.94, 4.93, 15.15], [-10.24, 3.94, 18.06], [-11.94, 2.96, 19.47], [-11.94, 4.93, 20.88], [-10.26, 3.84, 23.78], [-12.19, 3.05, 25.02], [-12.02, 4.95, 26.51], [-5.12, 0.98, 6.61], [-6.83, -0.01, 8.02], [-6.83, 1.97, 9.43], [-5.12, 0.98, 12.34], [-6.82, 0.0, 13.74], [-6.82, 1.97, 15.15], [-5.12, 0.98, 18.06], [-6.82, 0.0, 19.47], [-6.82, 1.97, 20.88], [-5.18, 0.97, 23.7], [-6.79, 0.04, 25.17], [-6.79, 1.96, 26.56], [-6.83, 3.93, 6.61], [-8.54, 2.94, 8.02], [-8.53, 4.92, 9.43], [-6.82, 3.94, 12.34], [-8.53, 2.96, 13.74], [-8.53, 4.93, 15.15], [-6.82, 3.94, 18.06], [-8.53, 2.96, 19.47], [-8.53, 4.93, 20.88], [-6.86, 3.94, 23.69], [-8.4, 2.91, 25.1], [-8.55, 4.86, 26.58], [-8.53, 6.89, 6.61], [-10.24, 5.9, 8.02], [-8.53, -0.99, 9.43], [-8.53, 6.9, 12.34], [-10.24, 5.91, 13.74], [-8.53, -0.98, 15.15], [-8.53, 6.9, 18.06], [-10.24, 5.91, 19.47], [-8.53, -0.98, 20.88], [-8.56, 6.9, 23.77], [-10.19, 5.8, 25.07], [-8.62, -1.09, 26.57], [-1.71, 0.98, 6.61], [-3.42, -0.01, 8.02], [-3.41, 1.97, 9.43], [-1.71, 0.98, 12.34], [-3.41, 0.0, 13.74], [-3.41, 1.97, 15.15], [-1.71, 0.98, 18.06], [-3.41, 0.0, 19.47], [-3.41, 1.97, 20.88], [-1.78, 1.04, 23.67], [-3.46, -0.01, 25.04], [-3.43, 2.06, 26.58], [-3.41, 3.93, 6.61], [-5.12, 2.94, 8.02], [-5.12, 4.92, 9.43], [-3.41, 3.94, 12.34], [-5.12, 2.96, 13.74], [-5.12, 4.93, 15.15], [-3.41, 3.94, 18.06], [-5.12, 2.96, 19.47], [-5.12, 4.93, 20.88], [-3.46, 3.95, 23.68], [-5.14, 2.95, 25.06], [-5.12, 4.86, 26.59], [-5.12, 6.89, 6.61], [-6.83, 5.9, 8.02], [-5.12, -0.99, 9.43], [-5.12, 6.9, 12.34], [-6.82, 5.91, 13.74], [-5.12, -0.98, 15.15], [-5.12, 6.9, 18.06], [-6.82, 5.91, 19.47], [-5.12, -0.98, 20.88], [-5.19, 6.9, 23.68], [-6.83, 5.9, 25.11], [-5.06, -1.02, 26.61], [-10.24, -1.98, 6.61], [-1.71, 8.85, 8.02], [-11.94, -0.99, 9.43], [-10.24, -1.97, 12.34], [0.0, 0.0, 13.74], [-11.94, -0.98, 15.15], [-10.24, -1.97, 18.06], [0.0, 0.0, 19.47], [-11.94, -0.98, 20.88], [-10.27, -2.01, 23.73], [-0.18, 0.04, 25.07], [-12.01, -1.04, 26.6], [-11.94, 0.98, 6.61], [-1.71, 2.94, 8.02], [-1.71, 4.92, 9.43], [-11.94, 0.98, 12.34], [-1.71, 2.96, 13.74], [-1.71, 4.93, 15.15], [-11.94, 0.98, 18.06], [-1.71, 2.96, 19.47], [-1.71, 4.93, 20.88], [-11.94, 1.01, 23.8], [-1.79, 3.02, 25.08], [-1.78, 5.02, 26.55], [-1.71, 6.89, 6.61], [-3.42, 5.9, 8.02], [-3.41, 7.88, 9.43], [-1.71, 6.9, 12.34], [-3.41, 5.91, 13.74], [-3.41, 7.88, 15.15], [-1.71, 6.9, 18.06], [-3.41, 5.91, 19.47], [-3.41, 7.88, 20.88], [-1.8, 6.93, 23.65], [-3.52, 5.93, 25.09], [-3.52, 7.92, 26.54], [-6.06, 2.16, 39.65], [-3.27, 7.44, 39.62], [-5.91, -0.76, 39.38], [-2.35, 4.75, 39.43], [-5.35, 7.52, 38.5], [-4.2, 3.13, 38.52], [-3.8, 0.91, 39.05], [-4.87, 5.31, 39.0], [-1.85, 2.56, 37.99], [-7.24, 5.91, 37.9], [-1.79, -0.12, 37.56], [-6.36, 3.41, 37.58], [-3.4, 4.1, 36.61], [-4.72, -0.9, 36.56], [-4.27, 6.54, 36.53], [-4.78, 1.73, 36.5], [-7.18, 2.32, 35.61], [-2.32, 8.18, 35.59], [-1.81, 5.99, 35.69], [-0.92, 1.57, 35.69], [-5.31, 3.85, 34.81], [-2.93, -0.18, 34.84], [-6.08, 6.38, 34.64], [-3.11, 2.51, 34.62], [-6.08, 1.76, 33.57], [-3.11, 7.09, 33.6], [-5.94, -0.9, 33.42], [-2.31, 4.61, 33.42], [-5.31, 7.43, 32.6], [-4.18, 3.06, 32.57], [-3.89, 0.82, 32.55], [-4.79, 5.24, 32.58], [-1.78, 2.36, 31.71], [-7.24, 5.77, 31.66], [-1.72, -0.24, 31.62], [-6.39, 3.37, 31.61], [-3.31, 4.12, 30.63], [-4.86, -0.78, 30.74], [-4.25, 6.58, 30.31], [-4.84, 1.85, 30.24], [-7.17, 2.46, 29.64], [-2.31, 8.04, 29.74], [-2.05, 5.76, 28.99], [-0.52, 1.51, 28.95], [-5.42, 4.21, 28.89], [-2.65, -0.17, 28.7], [-6.42, 6.75, 28.73], [-2.85, 2.46, 28.8], [-12.04, 0.68, 39.65], [-9.24, 5.96, 39.62], [-11.88, -2.24, 39.38], [-8.33, 3.27, 39.43], [-11.33, 6.04, 38.5], [-10.17, 1.65, 38.52], [-9.77, -0.57, 39.05], [-10.84, 3.83, 39.0], [-7.83, 1.08, 37.99], [-13.21, 4.43, 37.9], [-7.76, -1.59, 37.56], [-12.33, 1.93, 37.58], [-9.38, 2.62, 36.61], [-10.69, -2.37, 36.56], [-10.24, 5.06, 36.53], [-10.75, 0.25, 36.5], [-1.21, 3.8, 35.61], [-8.29, 6.71, 35.59], [-7.78, 4.51, 35.69], [-6.89, 0.09, 35.69], [-11.29, 2.37, 34.81], [-8.9, -1.65, 34.84], [-12.05, 4.9, 34.64], [-9.09, 1.03, 34.62], [-12.06, 0.28, 33.6], [-9.08, 5.6, 33.6], [-11.92, -2.4, 33.37], [-8.28, 3.14, 33.43], [-11.31, 5.96, 32.58], [-10.14, 1.57, 32.56], [-9.86, -0.66, 32.61], [-10.78, 3.75, 32.54], [-7.8, 1.03, 31.69], [-13.26, 4.17, 31.69], [-7.69, -1.65, 31.74], [-12.34, 1.79, 31.62], [-9.34, 2.78, 30.57], [-10.74, -2.5, 30.53], [-10.16, 5.23, 30.33], [-10.77, 0.26, 30.27], [-1.18, 3.67, 29.77], [-8.37, 6.83, 29.82], [-8.02, 4.65, 28.92], [-6.65, 0.22, 29.2], [-11.48, 2.24, 28.72], [-8.76, -1.34, 28.88], [-12.28, 4.64, 28.74], [-8.94, 1.32, 28.73]], "largest_force_eV_per_A": 0.053}, "notes_on_the_results": {"warnings": ["The Fermi level has reached r²SCAN's own conduction band, whose carriers hold it back, so the barriers are less sure. The edges are read just behind the relaxed atoms."]}, "run_times": ["structure search with the learned potential PET-MAD and D3 (228 atoms): 388 s on 16 vCPUs (AMD EPYC).", "r²SCAN+rVV10 potentials and edges of a bulk crystal in our DFT code (3 atoms): 9 s on 16 vCPUs (Intel Xeon).", "HSE06 band edges of a bulk crystal in our DFT code (3 atoms): 12 s on 16 vCPUs (Intel Xeon).", "r²SCAN+rVV10 relaxation of a slab in our DFT code, 3 runs (96 to 228 atoms): 39 to 1,227 s each on 16 vCPUs (Intel Xeon).", "r²SCAN+rVV10 single point of a slab in our DFT code (228 atoms): 534 s on 60 vCPUs (Intel Xeon).", "r²SCAN+rVV10 single point of a slab in our DFT code, 2 runs (96 to 132 atoms): 58 to 160 s each on 16 vCPUs (AMD EPYC, Intel Xeon)."]}